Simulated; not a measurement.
{"formula": "FrGdHgSe3", "space_group": "Cmcm", "property": "magnetic ground state among collinear orders", "method": {"name": "r²SCAN+rVV10", "program": "dft", "known_error": "On compounds whose moments are Gd's in our tests, it told rightly whether a magnet has a net moment or is an antiferromagnet in 74 of 88, and gave a net moment to 14 of the 68 antiferromagnets."}, "notes": ["The moments are spins alone, and a site's is that within a sphere whose radius is about 0.4 of its atom's shortest bond.", "The values with spin–orbit coupling rest on a further run, with no atom moved and the spins started along c. All the others leave it out.", "Nearly all the compounds of Fr from which the hull is built are copies of like elements' compounds, so a missing competing phase is likelier than usual.", "The gap in r²SCAN+rVV10 is typically 20 to 30% too narrow, by our tests.", "With spin–orbit coupling a gap in r²SCAN+rVV10 is usually too narrow, so it needn't be nearer the real one than the gap without."], "caution": "Some of these results are doubtful; see the notes after them.", "structure": {"cell": {"a": 4.277, "b": 16.136, "c": 11.111}, "sites": [["Fr", "4c", 0, 0.257, 0.25], ["Gd", "4a", 0, 0, 0], ["Hg", "4c", 0, 0.548, 0.25], ["Se", "4c", 0, 0.9417, 0.25], ["Se", "8f", 0, 0.3793, 0.5414]], "relaxed_in": "r²SCAN+rVV10", "starting_structure": "a guess, made by putting other elements into another crystal's structure, with its cell estimated from like compounds, by learned potentials and a fit to DFT's volumes"}, "values": {"magnetic_order": "antiferromagnetic", "kind_of_order_is_decided_in_this_method": true, "net_moment_μB_per_formula_unit": 0.0, "site_moments_μB": {"Gd": [6.99, -6.99]}, "with_spin_orbit": {"sizes_of_spin_moments_μB": {"Gd": 6.96}}, "without_it_on_the_same_k_points": {"sizes_of_spin_moments_μB": {"Gd": 6.98}}, "list_of_orders": [{"order": "the ground state's order (spins opposed in all of the Gd–Gd pairs at 4.28 Å, all at 5.56 Å and half at 8.35 Å)", "energy_meV_per_magnetic_atom": -2.1}, {"order": "spins opposed in all of the Gd–Gd pairs at 4.28 Å, half at 5.56 Å and half at 8.35 Å", "energy_meV_per_magnetic_atom": -1.6}, {"order": "spins opposed in all of the Gd–Gd pairs at 4.28 Å, none at 5.56 Å and half at 8.35 Å", "energy_meV_per_magnetic_atom": -1.3}, {"order": "spins opposed in none of the Gd–Gd pairs at 4.28 Å, all at 5.56 Å and none at 8.35 Å", "energy_meV_per_magnetic_atom": -1.0}, {"order": "parallel spins", "energy_meV_per_magnetic_atom": 0}]}, "ground_state": {"method": "r²SCAN+rVV10", "program": "dft", "energy_above_hull_meV_per_atom": 0}, "notes_on_the_results": {"notes": ["By their coarse meshes of k-points, the list's energies can be several meV off.", "Spins are opposed in all of the Gd–Gd pairs at 4.28 Å and in all at 5.56 Å. The spins form alternating (112) layers, 3.3 Å apart. The pairs that Se bridges at over 140° are Gd–Se–Gd at 5.56 Å (143°), all opposed.", "This is the lowest state found from nine collinear starts. The list's distances and energies, per Gd, are from rougher runs with fewer k-points, on the structure relaxed from parallel spins. With the full k-points, and relaxed only where that promised a gain, this state lies 1.7 meV per Gd below parallel spins. Relaxing this order promised next to no gain, so its structure is the one to which the parallel start relaxed. The list leaves out further states, from −1.0 up.", "The ground state's band edges weren't searched for again with spin–orbit coupling, so its gap with that may be too wide."]}}